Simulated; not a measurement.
{"formula": "Hf3CoCu2Al3", "space_group": "P-62m", "property": "Bader charges", "method": {"name": "r²SCAN, with Bader's analysis of the density", "program": "our DFT code", "known_error": "In our tests on over 100 crystals, our DFT code's and VASP's mean charges of an element differed by 0.01 e in the median, and by about 0.3 e at most, in perchlorates, where our DFT code's match a calculation with all the electrons."}, "notes": ["A Bader charge is not an oxidation state: in a salt it's usually smaller, and in an alloy it also counts how the atoms share the space.", "Our own script averages the atoms' charges, and gives any maximum of the density on a bond between two like atoms of a non-metal or metalloid to those atoms.", "Electrons between the atoms, as in an electride, count as an atom's unless the density has a maximum there.", "The values leave out spin–orbit coupling."], "values": {"mean_charges_e": {"Hf": 1.48, "Co": -3.36, "Cu": -2.33, "Al": 1.2}, "mean_basin_volumes_Å3": {"Hf": 14.8, "Co": 25.1, "Cu": 22.0, "Al": 9.6}}, "structure": {"cell": {"a": 6.402, "c": 4.002}, "sites": [["Hf", "3f", 0.4081, 0, 0], ["Co", "1a", 0, 0, 0], ["Cu", "2d", "1/3", "2/3", 0.5], ["Al", "3g", 0.7586, 0, 0.5]], "relaxed_in": "r²SCAN", "starting_structure": "a guess, made by putting other elements into another crystal's structure, and relaxing or resizing it with learned potentials"}, "ground_state": {"method": "r²SCAN", "program": "our DFT code", "energy_above_hull_meV_per_atom": 0, "magnetic_order": "none"}, "run_times": {"this_property": ["Our DFT code, r²SCAN single point with Bader charges (9 atoms, 768 k-points): 35 s on 4 vCPUs (AMD EPYC)."]}}